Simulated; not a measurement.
{"series": "Thermal ALD on NiSi(010) from NiCp2", "what_changes": "the co-reactant", "about": "These values are gathered from the members' own records, and the series may have further members that aren't given here. A pair of members is compared in the methods that have both. The methods disagree on it if two put it in opposite orders, each by more than any stated margin, and it's otherwise too close to tell if one is within that margin. Signs are counted likewise. A percentage is null where the mean size is within the margin. Agreement between methods doesn't show that they're right.", "quantities": [{"quantity": "the width of the film's window of self-limited growth up to 400 °C, in K (25 for each temperature in it)", "methods_and_checks": ["Our own mean-field simulations of thermal ALD on one face of the film, every 25 °C from 50 to 650 °C, with rate constants from plane-wave DFT: rev-vdW-DF2's structures and vibrations, and each functional's single points. Doses are 10 Pa of the precursor for 2 s and 100 Pa of each co-reactant for 10 s. optB88-vdW is close kin to rev-vdW-DF2, and RPBE has no dispersion, which can give a molecule a false barrier to landing. The model has only the film's own surface and buries free carbon only where a quantity says so, so it can miss the decomposition that ends a real window. It assumes that by-products never return, so that an uphill cycle can run, that a dose of Si or B limits itself, and that just one layer of a compound film can react in a cycle, and mixes freely. It also assumes that H and a co-reactant's own species don't crowd the precursor's, though in DFT's layers they do. Many windows rest on that, so a note gives rev-vdW-DF2's value with shared crowding where it differs. Each cycle has its own list of steps, whose choice can change a carbon-bearing precursor's growth hundreds of times, and decide whether there is any. A full layer can jam, since a step's products need their whole size in it, which can give a false lack of growth. Growth can be very sensitive to those sizes: making one residue 7% smaller cut one cycle's a hundredfold, and giving fragments that differ only in H their own sizes, in place of one, moved some onsets by over 200 K, in several functionals alike. Growth counts as the film's where it's near its composition, the precursor doesn't go on depositing with its residues, and no one foreign solid stays favoured, with over one atom a nm² of its foreign elements on the face, through all the doses (in unlimited growth, the precursor's) of the last cycle, or of most of the last ones where they swing. One usually is after some dose, so a real film may be impure. Growth doesn't count as self-limited where a longer dose of the precursor, or of a co-reactant with Al or Zn, was found to raise the deposit steeply, to several layers. All four functionals put every checked deposition from a halide, a carbonyl or RuO4 too far uphill, by about half of its enthalpy's mean size, so a lack of growth, or etching, may be false even where they agree. This model missed our pass mark against published processes (70% of each outcome right, and temperatures within 50 K, better than guessing their median and 75% in order). So did an earlier version, whose cases guided its changes. It ran at its own doses, on flat faces, and is fitted to no case, but wasn't built blind to any. Growth counted, self-limited or not, at any temperature that the paper tried, unless one foreign solid stayed favoured. The figures are rev-vdW-DF2's. Its new cases are too few for a pass. Of 6 processes that grew the metal, it grew it in 3, but all of those are just old cases with one more dose. In 6 that grew an oxide or a nitride, it grew no metal, but nothing else either. For 7 precursors, its temperatures of decomposition were a mean 219 K from the published ones (42% of the absolute temperature; +162 K with its sign), or 120 K (23%; +40 K) if their carbon can become graphite, against 85 K for guessing their median. Many of the published ones are only upper bounds, and one is disputed. On the old cases, which are no test of the changes, it grew the metal in 19 of the 24 that did (RPBE in 4, and rev-vdW-DF2 in 2 if every adsorbate crowds every other), and wrongly in 3 of the 11 that didn't. It was off by 78 K (16%; +58 K) in 18 lowest reported temperatures of growth, against 47 K for guessing, and by 267 K (50%; +255 K) in 8 of decomposition, or 126 K (24%; +37 K) with graphite, against 86 K. Temperatures outside 50 to 650 °C count as those ends, and without graphite 9 of the 15 precursors didn't decompose below 650 °C. Most of the processes that grew the metal burn the ligands of Ru, Rh or Ir, and none confirms the model's growth from a chloride, or of a silicide or an aluminide. The model also missed our pass mark on published processes for Co, Cu, Ni, Pt, W and four nitrides, with no silicide or aluminide among them. They were listed beforehand, but the model was then changed after runs on closely related cycles, and a few weren't calculated. In rev-vdW-DF2 it grew the metal in 13 of 15 that did (7 if every adsorbate crowds every other, and 4 in RPBE), though two of those were only a Cu precursor's own decomposition. The count stayed at 13 until more of nitrogen's steps were added, which made it 14, but that came after these results had been seen, so the gain is no test. It grew the metal in just 2 of 12 more that had been set aside as poorer tests. It grew a conducting nitride in 2 of 10 that did, and only from 450 °C. Of 28 that gave an oxide, another nitride or nothing, it wrongly grew the conductor in 11 (4 with that crowding), and nothing in 14. With O₂ or O₃ as the only co-reactant, all 12 processes of Co, Cu, Ni and W really gave oxides, but it gave the metal in 7. It was off by a mean 122 K (23% of the absolute temperature; +89 K with its sign) in 11 lowest reported temperatures of growth, most of all on the nitrides, against 79 K for guessing their median. In 11 temperatures of decomposition, many only bounds and none on Cu or Ni, it was off by 264 K (51%; +264 K), or 135 K (26%; +84 K) with graphite, against 66 K. Those figures count as 650 °C the 2 that didn't grow below that, and the 7 that didn't decompose (1 with graphite)."], "members": [{"member": "Si2Cl6 and then H2", "note": "At 525 to 575 °C in r²SCAN+rVV10 the deposit's ratio of Si to Ni is over an eighth off 1, so some or all of it is another silicide or the metal, though it counts as NiSi. Any metal from the precursor by itself grows at this compound face's rates, though it would soon cover the face, so such growth may be false. The precursor's carbon has no sink in the model's main runs, so any that stays shuts the face, and limits the growth by assumption. A lack of deposition by the precursor alone, or a window's upper end, is therefore no sign that it's stable. In the other limit, if its carbon can also become graphite with no barrier, which may be too easy, the precursor alone first goes on depositing at 375 °C in rev-vdW-DF2. Only bare C atoms and chains become graphite, so any other fragments can jam the face, and delay that by over 100 K. Growth counts as self-limited at 600 to 650 °C in rev-vdW-DF2; 600 to 650 °C in optB88-vdW, but may not be saturated, since at up to 100 K less the deposit rises steeply with a longer dose. Near or below the simulated amounts of Ni*, DFT's layers rebuild the face or react, so their saturation is unsure, and a real face may go on reacting.", "rev-vdW-DF2": 0.0, "r²SCAN+rVV10": 0.0, "optB88-vdW": 0.0, "RPBE": 0.0}, {"member": "Si2H6", "note": "Any metal from the precursor by itself grows at this compound face's rates, though it would soon cover the face, so such growth may be false. The precursor's carbon has no sink in the model's main runs, so any that stays shuts the face, and limits the growth by assumption. A lack of deposition by the precursor alone, or a window's upper end, is therefore no sign that it's stable. In the other limit, if its carbon can also become graphite with no barrier, which may be too easy, the precursor alone first goes on depositing at 375 °C in rev-vdW-DF2. Only bare C atoms and chains become graphite, so any other fragments can jam the face, and delay that by over 100 K. Growth counts as self-limited at 600 to 650 °C in rev-vdW-DF2; 475 and 600 to 650 °C in optB88-vdW, though it's unlimited at a lower temperature. Only thresholds tell the two apart, so it may still rise in step with the dose. ", "rev-vdW-DF2": 0.0, "r²SCAN+rVV10": 0.0, "optB88-vdW": 0.0, "RPBE": 0.0}, {"member": "Si3H8", "note": "Any metal from the precursor by itself grows at this compound face's rates, though it would soon cover the face, so such growth may be false. The precursor's carbon has no sink in the model's main runs, so any that stays shuts the face, and limits the growth by assumption. A lack of deposition by the precursor alone, or a window's upper end, is therefore no sign that it's stable. In the other limit, if its carbon can also become graphite with no barrier, which may be too easy, the precursor alone first goes on depositing at 375 °C in rev-vdW-DF2. Only bare C atoms and chains become graphite, so any other fragments can jam the face, and delay that by over 100 K. Growth counts as self-limited at 625 to 650 °C in rev-vdW-DF2; 475 and 600 to 650 °C in optB88-vdW, though it's unlimited at a lower temperature. Only thresholds tell the two apart, so it may still rise in step with the dose. ", "rev-vdW-DF2": 0.0, "r²SCAN+rVV10": 0.0, "optB88-vdW": 0.0, "RPBE": 0.0}, {"member": "SiCl4 and then H2", "note": "Any metal from the precursor by itself grows at this compound face's rates, though it would soon cover the face, so such growth may be false. The precursor's carbon has no sink in the model's main runs, so any that stays shuts the face, and limits the growth by assumption. A lack of deposition by the precursor alone, or a window's upper end, is therefore no sign that it's stable. In the other limit, if its carbon can also become graphite with no barrier, which may be too easy, the precursor alone first goes on depositing at 375 °C in rev-vdW-DF2. Only bare C atoms and chains become graphite, so any other fragments can jam the face, and delay that by over 100 K. Growth counts as self-limited at 600 to 650 °C in rev-vdW-DF2; 600 to 650 °C in optB88-vdW, but may not be saturated, since at up to 100 K less the deposit rises steeply with a longer dose. At 100 °C in rev-vdW-DF2; 125 °C in r²SCAN+rVV10, where no growth is given, Ni starts to deposit within 200 more cycles, though perhaps not as the pure film. A functional was run so long at one temperature at most, so growth may start late at others too. Near or below the simulated amounts of Ni*, DFT's layers rebuild the face or react, so their saturation is unsure, and a real face may go on reacting.", "rev-vdW-DF2": 0.0, "r²SCAN+rVV10": 0.0, "optB88-vdW": 0.0, "RPBE": 0.0}, {"member": "SiH2Cl2", "note": "Any metal from the precursor by itself grows at this compound face's rates, though it would soon cover the face, so such growth may be false. The precursor's carbon has no sink in the model's main runs, so any that stays shuts the face, and limits the growth by assumption. A lack of deposition by the precursor alone, or a window's upper end, is therefore no sign that it's stable. In the other limit, if its carbon can also become graphite with no barrier, which may be too easy, the precursor alone first goes on depositing at 375 °C in rev-vdW-DF2. Only bare C atoms and chains become graphite, so any other fragments can jam the face, and delay that by over 100 K. Growth counts as self-limited at 600 to 650 °C in rev-vdW-DF2, though it's unlimited at a lower temperature. Only thresholds tell the two apart, so it may still rise in step with the dose. Growth counts as self-limited at 600 to 650 °C in optB88-vdW, but may not be saturated, since at up to 100 K less the deposit rises steeply with a longer dose. At 350 °C in optB88-vdW the cycles don't settle, but swing, and their mean is given. Such swings need the model's uniform layer, and may not be real.", "rev-vdW-DF2": 0.0, "r²SCAN+rVV10": 0.0, "optB88-vdW": 0.0, "RPBE": 0.0}, {"member": "SiH2I2", "note": "Any metal from the precursor by itself grows at this compound face's rates, though it would soon cover the face, so such growth may be false. The precursor's carbon has no sink in the model's main runs, so any that stays shuts the face, and limits the growth by assumption. A lack of deposition by the precursor alone, or a window's upper end, is therefore no sign that it's stable. In the other limit, if its carbon can also become graphite with no barrier, which may be too easy, the precursor alone first goes on depositing at 375 °C in rev-vdW-DF2. Only bare C atoms and chains become graphite, so any other fragments can jam the face, and delay that by over 100 K. Growth counts as self-limited at 600 to 650 °C in rev-vdW-DF2; 600 to 650 °C in optB88-vdW, but may not be saturated, since at up to 100 K less the deposit rises steeply with a longer dose. ", "rev-vdW-DF2": 0.0, "r²SCAN+rVV10": 0.0, "optB88-vdW": 0.0, "RPBE": 0.0}, {"member": "SiH3CH3", "note": "Any metal from the precursor by itself grows at this compound face's rates, though it would soon cover the face, so such growth may be false. The precursor's carbon has no sink in the model's main runs, so any that stays shuts the face, and limits the growth by assumption. A lack of deposition by the precursor alone, or a window's upper end, is therefore no sign that it's stable. In the other limit, if its carbon can also become graphite with no barrier, which may be too easy, the precursor alone first goes on depositing at 375 °C in rev-vdW-DF2. Only bare C atoms and chains become graphite, so any other fragments can jam the face, and delay that by over 100 K. Growth counts as self-limited at 600 to 650 °C in rev-vdW-DF2; 475 and 625 to 650 °C in optB88-vdW, though it's unlimited at a lower temperature. Only thresholds tell the two apart, so it may still rise in step with the dose.", "rev-vdW-DF2": 0.0, "r²SCAN+rVV10": 0.0, "optB88-vdW": 0.0, "RPBE": 0.0}, {"member": "SiH3Cl", "note": "Any metal from the precursor by itself grows at this compound face's rates, though it would soon cover the face, so such growth may be false. The precursor's carbon has no sink in the model's main runs, so any that stays shuts the face, and limits the growth by assumption. A lack of deposition by the precursor alone, or a window's upper end, is therefore no sign that it's stable. In the other limit, if its carbon can also become graphite with no barrier, which may be too easy, the precursor alone first goes on depositing at 375 °C in rev-vdW-DF2. Only bare C atoms and chains become graphite, so any other fragments can jam the face, and delay that by over 100 K. Growth counts as self-limited at 600 to 650 °C in rev-vdW-DF2; 475 and 600 to 650 °C in optB88-vdW, though it's unlimited at a lower temperature. Only thresholds tell the two apart, so it may still rise in step with the dose. ", "rev-vdW-DF2": 0.0, "r²SCAN+rVV10": 0.0, "optB88-vdW": 0.0, "RPBE": 0.0}, {"member": "SiH3N(CH3)2", "note": "Any metal from the precursor by itself grows at this compound face's rates, though it would soon cover the face, so such growth may be false. The precursor's carbon has no sink in the model's main runs, so any that stays shuts the face, and limits the growth by assumption. A lack of deposition by the precursor alone, or a window's upper end, is therefore no sign that it's stable. In the other limit, if its carbon can also become graphite with no barrier, which may be too easy, the precursor alone first goes on depositing at 375 °C in rev-vdW-DF2. Only bare C atoms and chains become graphite, so any other fragments can jam the face, and delay that by over 100 K. Growth counts as self-limited at 600 to 650 °C in rev-vdW-DF2; 475 and 625 to 650 °C in optB88-vdW, though it's unlimited at a lower temperature. Only thresholds tell the two apart, so it may still rise in step with the dose. ", "rev-vdW-DF2": 0.0, "r²SCAN+rVV10": 0.0, "optB88-vdW": 0.0, "RPBE": 0.0}, {"member": "SiH4", "note": "Any metal from the precursor by itself grows at this compound face's rates, though it would soon cover the face, so such growth may be false. The precursor's carbon has no sink in the model's main runs, so any that stays shuts the face, and limits the growth by assumption. A lack of deposition by the precursor alone, or a window's upper end, is therefore no sign that it's stable. In the other limit, if its carbon can also become graphite with no barrier, which may be too easy, the precursor alone first goes on depositing at 375 °C in rev-vdW-DF2. Only bare C atoms and chains become graphite, so any other fragments can jam the face, and delay that by over 100 K. Growth counts as self-limited at 600 to 650 °C in rev-vdW-DF2; 475 and 600 to 650 °C in optB88-vdW, though it's unlimited at a lower temperature. Only thresholds tell the two apart, so it may still rise in step with the dose. ", "rev-vdW-DF2": 0.0, "r²SCAN+rVV10": 0.0, "optB88-vdW": 0.0, "RPBE": 0.0}, {"member": "SiH4 and then H2", "note": "Any metal from the precursor by itself grows at this compound face's rates, though it would soon cover the face, so such growth may be false. The precursor's carbon has no sink in the model's main runs, so any that stays shuts the face, and limits the growth by assumption. A lack of deposition by the precursor alone, or a window's upper end, is therefore no sign that it's stable. In the other limit, if its carbon can also become graphite with no barrier, which may be too easy, the precursor alone first goes on depositing at 375 °C in rev-vdW-DF2. Only bare C atoms and chains become graphite, so any other fragments can jam the face, and delay that by over 100 K. Growth counts as self-limited at 600 to 650 °C in rev-vdW-DF2; 600 to 650 °C in optB88-vdW, but may not be saturated, since at up to 100 K less the deposit rises steeply with a longer dose. ", "rev-vdW-DF2": 0.0, "r²SCAN+rVV10": 0.0, "optB88-vdW": 0.0, "RPBE": 0.0}, {"member": "SiHCl3 and then H2", "note": "Any metal from the precursor by itself grows at this compound face's rates, though it would soon cover the face, so such growth may be false. The precursor's carbon has no sink in the model's main runs, so any that stays shuts the face, and limits the growth by assumption. A lack of deposition by the precursor alone, or a window's upper end, is therefore no sign that it's stable. In the other limit, if its carbon can also become graphite with no barrier, which may be too easy, the precursor alone first goes on depositing at 375 °C in rev-vdW-DF2. Only bare C atoms and chains become graphite, so any other fragments can jam the face, and delay that by over 100 K. Growth counts as self-limited at 600 to 650 °C in rev-vdW-DF2, but may not be saturated, since at up to 100 K less the deposit rises steeply with a longer dose. At 100 °C in rev-vdW-DF2, where no growth is given, Ni starts to deposit within 200 more cycles, though perhaps not as the pure film. A functional was run so long at one temperature at most, so growth may start late at others too. In rev-vdW-DF2 at 350 °C a dose converts or removes nearly all of the main solid in the one layer within reach, so with a deeper reach it might go on. Near or below the simulated amounts of Ni*, DFT's layers rebuild the face or react, so their saturation is unsure, and a real face may go on reacting.", "rev-vdW-DF2": 0.0, "r²SCAN+rVV10": 0.0, "optB88-vdW": 0.0, "RPBE": 0.0}], "agreement": {"margin": 25.0, "all methods but RPBE": {"on_each_member's_sign": {"agree": 0, "disagree": 0, "too_close_to_tell": 12}, "on_each_pair's_order": {"agree": 0, "disagree": 0, "too_close_to_tell": 66}}, "all methods": {"on_each_member's_sign": {"agree": 0, "disagree": 0, "too_close_to_tell": 12}, "on_each_pair's_order": {"agree": 0, "disagree": 0, "too_close_to_tell": 66}}, "r²SCAN+rVV10 against rev-vdW-DF2": {"on_each_member's_sign": {"agree": 0, "disagree": 0, "too_close_to_tell": 12}, "on_each_pair's_order": {"agree": 0, "disagree": 0, "too_close_to_tell": 66}, "mean_difference": 0.0, "mean_absolute_difference_as_percent_of_the_mean_size": null, "mean_absolute_difference_in_changes_between_members_as_percent_of_their_mean_size": null}, "optB88-vdW against rev-vdW-DF2": {"on_each_member's_sign": {"agree": 0, "disagree": 0, "too_close_to_tell": 12}, "on_each_pair's_order": {"agree": 0, "disagree": 0, "too_close_to_tell": 66}, "mean_difference": 0.0, "mean_absolute_difference_as_percent_of_the_mean_size": null, "mean_absolute_difference_in_changes_between_members_as_percent_of_their_mean_size": null}, "RPBE against rev-vdW-DF2": {"on_each_member's_sign": {"agree": 0, "disagree": 0, "too_close_to_tell": 12}, "on_each_pair's_order": {"agree": 0, "disagree": 0, "too_close_to_tell": 66}, "mean_difference": 0.0, "mean_absolute_difference_as_percent_of_the_mean_size": null, "mean_absolute_difference_in_changes_between_members_as_percent_of_their_mean_size": null}}}]}